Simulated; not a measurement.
{"material": "P6₃/mmc Pt₂Si₃(10-10) on Pnma Sb₂Se₃(100)", "family": "metals on semiconductors and insulators", "design": {"substrate": "Sb2Se3", "film": "Pt2Si3", "fit": 1}, "method": "One abrupt interface between two stoichiometric slabs in vacuum, at 0 K, with the film strained to the substrate. Indices are on the axes of each space group's standard setting. Each crystal was relaxed beforehand in r²SCAN+rVV10 in VASP. The learned potential PET-MAD ranked its faces and endings, and with D3 chose the arrangement, and but for magnetic metals and some other magnets set the film's thinning and inner displacements and each slab's far face, which DFT holds as they are. r²SCAN+rVV10 in our DFT code (PAW, 480 eV, dipole correction) relaxed up to 6 Å on each side of the interface, and the same atoms of each slab alone, for up to three pairs of endings. The values are those of the pair with the highest work of separation less the cost of its two cuts, which is the potential's less what the bare slabs gain in DFT. Band edges are those of the unstrained bulk crystals in HSE06, plus any spin–orbit shift from r²SCAN in VASP, lined up by the atoms' potentials in each slab's middle, and followed to the interface along any field there.", "check_against_measurements": {"summary": "The barriers were compared with published measurements on 249 pairs, whatever face was measured and with a pair's two barriers related by its measured gap, and were 0.45 eV off for electrons and 0.53 for holes (root mean square), with the largest misses on wide gaps. Their differences between two substrates under one metal beat predicting none, though for electrons only narrowly without the gaps of over 5 eV, but those between two metals on one substrate didn't: they were 0.44 eV off against 0.38, though 70% of those measured at 0.2 eV or more had the right sign. The works were compared with those of 62 pairs, mostly from liquid drops on ceramics or glass and then raised by 28% (the median by which the solid metals' calculated surface energies exceed their liquids' measured surface tensions), and were 0.76 J/m² too high on average, most of all on nitrides, SiC and diamond, and their differences were worse than predicting none (1.04 against 0.54 J/m²). The dipole is unchecked. Where two metals' barriers were calculated to differ by 0.65 eV or more, the measured difference was typically a third of that, so a ranking of metals is the calculation's, and may not hold in real contacts. The 25 electron barriers that were calculated at 0.6 eV or less, with 1.5 eV or more for holes, were 0.5 eV too low on average. About a fifth of the library was added after this comparison: most of its magnets, ordered alloys and semimetals, every crystal of over 24 atoms, and those with Pr, Nd or a noble gas. Eleven electron barriers with those metals, seven of them Cr's, were then 0.77 eV off, or 0.43 without Cr on BN, which was 2.2 eV too low. Three more were stopped unfinished.", "properties": {"electron barrier": {"bar": "missed, with an error in a change of substrate of 0.63 eV, against a bar of 0.40 and 1.31 for predicting no change", "least_change_taken_as_resolved": "0.65 eV"}, "hole barrier": {"bar": "missed, with an error in a change of substrate of 0.80 eV, against a bar of 0.40 and 1.71 for predicting no change", "least_change_taken_as_resolved": "0.8 eV"}}, "failed": {"a barrier's change between two metals on one substrate": "an error of 0.44 eV, against a bar of 0.40 and 0.38 for predicting no change", "work of separation": "an error in a change of 1.04 J/m², against a bar of 0.45 and 0.54 for predicting no change"}}, "known_limit": "Against measurements of liquid metals on crystals with a gap, this method's works of separation did worse than predicting no change. They are those of ideal, clean faces, and can be many times the measured ones, above all on diamond, SiC and nitrides.", "warnings": ["Nothing tests how far the two crystals would react in time, or whether this interface could be grown. Other faces, endings or oxygen contents can give very different values."], "caution": "Some of these results are doubtful; see the notes after them.", "substrate": {"formula": "Sb2Se3", "space_group": "Pnma", "lattice_lengths_A": [11.993, 3.991, 11.636], "face": "(100)", "cells_in_the_ending": 1, "outer_planes_before_relaxing": "Se, SbSe at 0.9 Å, SbSe at 2.0 Å, SbSe at 3.0 Å", "on_the_relaxed_bare_face": "each element's outermost atom lies at a depth of 0.0 Å for Se and 0.9 Å for Sb", "hse06_gap_eV": 1.34, "r2scan_rvv10_gap_without_spin_orbit_coupling_eV": 1.12, "spin_orbit_coupling_included": true, "bare_ionisation_energy_eV": 5.48, "bare_electron_affinity_eV": 4.13}, "film": {"formula": "Pt2Si3", "space_group": "P6_3/mmc", "lattice_lengths_A": [3.903, 3.903, 12.003], "face": "(10-10)", "cells_in_the_ending": 1, "outer_planes_before_relaxing": "Si, Pt₂Si₂ at 1.1 Å, Pt₂Si₂ at 2.3 Å (the cut goes through a plane of Si₂, and leaves it partly filled, with Si)", "on_the_relaxed_bare_face": "each element's outermost atom lies at a depth of 0.0 Å for Si and 0.9 Å for Pt", "note": "The lattice lengths are the unstrained crystal's, and the bare levels the strained film's.", "bare_work_function_eV": 4.97}, "fit": "3 cells of Pt₂Si₃(10-10) on 3 of Sb₂Se₃(100), with [1-210] along [001], in 139.3 Å² and 240 atoms; the film is strained by −0.2% and −0.6% in the plane and +0.7% along its normal", "values": {"electron_barrier_eV": 0.43, "hole_barrier_eV": 0.91, "work_of_separation_J_per_m2": 0.67, "shortest_distance_across_A": 2.31, "interface_dipole_eV": 0.41}, "standard_errors": {}, "definitions": {"electron_barrier_eV": "The substrate's conduction edge less the Fermi level.", "hole_barrier_eV": "The Fermi level less the substrate's valence edge.", "work_of_separation_J_per_m2": "The energy to part the interface into two relaxed slabs, with the film still strained.", "shortest_distance_across_A": "The shortest distance between an atom of the substrate and one of the film.", "interface_dipole_eV": "How far joining raises the film's levels against the substrate's, from where a common vacuum level puts them."}, "search": ["the learned potential PET-MAD, with D3's dispersion, relaxed 32 placings, and has a work of separation of 0.57 J/m² for this one", "Sb₂Se₃ ends, before relaxing and in one cell of its face, in Se, SbSe at 0.9 Å, SbSe at 2.0 Å, SbSe at 3.0 Å", "Pt₂Si₃ ends, before relaxing and in one cell of its face, in Si, Pt₂Si₂ at 1.1 Å, Pt₂Si₂ at 2.3 Å (the cut goes through a plane of Si₂, and leaves it partly filled, with Si)"], "other_endings": [], "bonding": "shortest distance across 2.31 Å (Si–Se, the film's atom first); contacts within 1.17 times their covalent radii and 0.7 Å of both atoms' shortest: Si–Se 2.9 per nm² at 2.31–2.40 Å, Pt–Se 0.7 per nm² at 2.70 Å, Pt–Sb 2.2 per nm² at 2.72–2.94 Å, Si–Sb 1.4 per nm² at 2.75–2.86 Å", "structure": {"cell_A": [[0.0, 11.636, 0.0], [-11.974, 0.0, 0.0], [0.0, 0.0, 50.4]], "symbols": "Se Sb Se Se Sb Sb Se Se Sb Se Se Sb Se Se Sb Sb Se Se Sb Se Se Sb Se Se Sb Sb Se Se Sb Se Se Sb Se Se Sb Sb Se Se Sb Se Se Sb Se Se Sb Sb Se Se Sb Se Se Sb Se Se Sb Sb Se Se Sb Se Se Sb Se Se Sb Sb Se Se Sb Se Se Sb Se Se Sb Sb Se Se Sb Se Se Sb Se Se Sb Sb Se Se Sb Se Se Sb Se Se Sb Sb Se Se Sb Se Se Sb Se Se Sb Sb Se Se Sb Se Se Sb Se Se Sb Sb Se Se Sb Se Si Pt Pt Si Si Pt Pt Si Si Si Si Pt Pt Si Si Pt Pt Si Si Si Si Pt Pt Si Si Pt Pt Si Si Si Si Pt Pt Si Si Pt Pt Si Si Si Si Pt Pt Si Si Pt Pt Si Si Si Si Pt Pt Si Si Pt Pt Si Si Si Si Pt Pt Si Si Pt Pt Si Si Si Si Pt Pt Si Si Pt Pt Si Si Si Si Pt Pt Si Si Pt Pt Si Si Si Si Pt Pt Si Si Pt Pt Si Si Si Si Pt Pt Si Si Pt Pt Si Si Si Si Pt Pt Si Si Pt Pt Si Si Si", "substrate_atoms": 120, "positions_from_the_learned_potential_A": [[-6.99, 2.22, 6.55], [-5.0, 0.53, 7.43], [-5.0, 5.28, 7.37], [-6.99, 10.08, 8.55], [-6.99, 4.04, 8.62], [-4.99, 7.88, 9.53], [-4.99, 1.49, 9.8], [-6.99, 6.42, 10.64], [-6.99, 11.21, 10.88], [-4.99, 9.39, 11.7], [-6.99, 3.57, 12.66], [-4.99, 5.38, 13.44], [-4.99, 0.63, 13.65], [-6.99, 7.3, 14.54], [-6.99, 2.0, 14.82], [-4.99, 9.64, 15.54], [-4.99, 4.33, 15.82], [-6.99, 11.0, 16.71], [-6.99, 6.26, 16.92], [-4.99, 8.07, 17.7], [-6.99, 2.25, 18.65], [-4.99, 0.44, 19.43], [-4.99, 5.18, 19.65], [-6.99, 10.15, 20.54], [-6.99, 3.82, 20.82], [-4.99, 7.81, 21.54], [-4.99, 1.49, 21.82], [-6.99, 6.45, 22.71], [-6.99, 11.2, 22.92], [-4.99, 9.39, 23.7], [-6.74, 3.77, 24.78], [-4.72, 5.73, 25.54], [-4.92, 0.62, 25.67], [-6.81, 7.36, 26.46], [-6.77, 2.16, 26.82], [-4.46, 9.54, 27.43], [-4.72, 4.46, 27.96], [-7.16, 11.15, 28.96], [-6.9, 6.04, 28.88], [-4.82, 8.11, 29.71], [-3.0, 2.22, 6.55], [-1.01, 0.53, 7.43], [-1.0, 5.28, 7.37], [-2.99, 10.08, 8.55], [-3.0, 4.04, 8.62], [-1.0, 7.88, 9.53], [-1.0, 1.49, 9.8], [-3.0, 6.42, 10.64], [-3.0, 11.21, 10.88], [-1.0, 9.39, 11.7], [-2.99, 3.57, 12.66], [-1.0, 5.38, 13.44], [-1.0, 0.63, 13.65], [-2.99, 7.3, 14.54], [-2.99, 2.0, 14.82], [-1.0, 9.64, 15.54], [-1.0, 4.33, 15.82], [-2.99, 11.0, 16.71], [-2.99, 6.26, 16.92], [-1.0, 8.07, 17.7], [-2.99, 2.25, 18.65], [-1.0, 0.44, 19.43], [-1.0, 5.18, 19.65], [-2.99, 10.15, 20.54], [-2.99, 3.82, 20.82], [-1.0, 7.81, 21.54], [-1.0, 1.49, 21.82], [-2.99, 6.45, 22.71], [-2.99, 11.2, 22.92], [-1.0, 9.39, 23.7], [-2.88, 3.64, 24.66], [-0.76, 5.41, 25.44], [-0.85, 0.69, 25.68], [-2.83, 7.66, 26.61], [-2.91, 2.05, 26.72], [-0.73, 9.93, 27.59], [-0.93, 4.2, 27.82], [-2.76, 11.07, 28.76], [-3.12, 6.02, 29.63], [-0.78, 8.26, 29.8], [-10.98, 2.22, 6.55], [-8.99, 0.53, 7.43], [-8.99, 5.28, 7.37], [-10.98, 10.08, 8.55], [-10.98, 4.04, 8.62], [-8.99, 7.88, 9.53], [-8.98, 1.49, 9.8], [-10.98, 6.42, 10.64], [-10.98, 11.21, 10.88], [-8.98, 9.39, 11.7], [-10.98, 3.57, 12.66], [-8.98, 5.38, 13.44], [-8.98, 0.63, 13.65], [-10.98, 7.3, 14.54], [-10.98, 2.0, 14.82], [-8.98, 9.64, 15.54], [-8.98, 4.33, 15.82], [-10.98, 11.0, 16.71], [-10.98, 6.26, 16.92], [-8.98, 8.07, 17.7], [-10.98, 2.25, 18.65], [-8.98, 0.44, 19.43], [-8.98, 5.18, 19.65], [-10.98, 10.15, 20.54], [-10.98, 3.82, 20.82], [-8.98, 7.81, 21.54], [-8.98, 1.49, 21.82], [-10.98, 6.45, 22.71], [-10.98, 11.2, 22.92], [-8.98, 9.39, 23.7], [-10.82, 3.67, 24.68], [-8.78, 5.65, 25.53], [-8.79, 0.83, 25.67], [-10.89, 7.25, 26.57], [-11.01, 2.23, 26.89], [-8.98, 10.3, 27.3], [-8.84, 4.32, 27.96], [-10.84, 11.32, 28.86], [-11.03, 6.11, 29.03], [-8.94, 7.87, 29.25], [-2.32, 11.13, 43.85], [-0.96, 9.19, 43.11], [-3.68, 9.19, 43.12], [-6.07, 9.19, 43.07], [-10.55, 9.19, 43.08], [-9.67, 7.25, 41.98], [-6.94, 7.25, 41.98], [-4.54, 7.25, 42.0], [-0.09, 7.25, 41.99], [-2.32, 9.2, 40.86], [-8.31, 9.19, 40.94], [-0.96, 11.12, 39.75], [-3.67, 11.16, 39.76], [-6.09, 11.12, 39.75], [-10.51, 11.16, 39.76], [-9.66, 9.23, 38.62], [-6.94, 9.17, 38.62], [-4.53, 9.22, 38.62], [-0.1, 9.19, 38.62], [-2.32, 11.14, 37.51], [-8.31, 11.14, 37.48], [-0.96, 9.2, 36.36], [-3.66, 9.22, 36.37], [-6.08, 9.19, 36.39], [-10.53, 9.26, 36.39], [-9.65, 7.29, 35.31], [-6.93, 7.21, 35.25], [-4.53, 7.25, 35.31], [-0.07, 7.26, 35.31], [-2.29, 9.18, 34.04], [-8.4, 9.22, 34.3], [-0.99, 11.13, 32.97], [-3.69, 11.09, 32.97], [-6.07, 11.18, 33.02], [-10.6, 11.27, 33.02], [-9.66, 9.35, 32.06], [-7.01, 9.14, 32.26], [-4.6, 9.09, 31.99], [-0.08, 9.19, 31.89], [-8.35, 7.3, 31.4], [-2.32, 3.37, 43.85], [-0.96, 1.43, 43.11], [-3.68, 1.43, 43.12], [-6.07, 1.43, 43.07], [-10.55, 1.43, 43.08], [-9.67, 11.13, 41.98], [-6.94, 11.12, 41.98], [-4.54, 11.13, 42.0], [-0.09, 11.13, 41.99], [-2.32, 1.45, 40.86], [-8.31, 1.43, 40.94], [-0.96, 3.36, 39.75], [-3.67, 3.4, 39.76], [-6.09, 3.37, 39.75], [-10.51, 3.4, 39.76], [-9.66, 1.47, 38.62], [-6.94, 1.41, 38.62], [-4.53, 1.46, 38.62], [-0.1, 1.43, 38.62], [-2.32, 3.38, 37.51], [-8.31, 3.38, 37.48], [-0.98, 1.46, 36.36], [-3.67, 1.43, 36.36], [-6.07, 1.45, 36.38], [-10.56, 1.47, 36.4], [-9.68, 11.2, 35.24], [-6.95, 11.13, 35.28], [-4.53, 11.13, 35.22], [-0.14, 11.16, 35.22], [-2.35, 1.41, 34.01], [-8.31, 1.45, 34.13], [-0.93, 3.35, 32.96], [-3.65, 3.36, 33.01], [-6.04, 3.46, 32.96], [-10.52, 3.31, 32.97], [-9.66, 1.43, 31.79], [-6.96, 1.51, 31.98], [-4.55, 1.43, 31.91], [-0.09, 1.42, 31.8], [-8.12, 11.12, 31.12], [-2.32, 7.25, 43.85], [-0.96, 5.31, 43.11], [-3.68, 5.31, 43.12], [-6.07, 5.31, 43.07], [-10.55, 5.31, 43.08], [-9.67, 3.38, 41.98], [-6.94, 3.37, 41.98], [-4.54, 3.37, 42.0], [-0.09, 3.37, 41.99], [-2.32, 5.32, 40.86], [-8.31, 5.31, 40.94], [-0.96, 7.24, 39.75], [-3.67, 7.28, 39.76], [-6.09, 7.24, 39.75], [-10.51, 7.28, 39.76], [-9.66, 5.35, 38.62], [-6.94, 5.29, 38.62], [-4.53, 5.34, 38.62], [-0.1, 5.31, 38.62], [-2.32, 7.26, 37.51], [-8.31, 7.26, 37.48], [-0.96, 5.31, 36.36], [-3.65, 5.31, 36.37], [-6.06, 5.29, 36.4], [-10.52, 5.3, 36.39], [-9.66, 3.36, 35.24], [-6.94, 3.39, 35.22], [-4.52, 3.37, 35.23], [-0.11, 3.37, 35.2], [-2.26, 5.26, 34.06], [-8.25, 5.32, 34.23], [-0.9, 7.21, 33.09], [-3.61, 7.19, 33.11], [-5.99, 7.12, 33.03], [-10.51, 7.31, 33.05], [-9.54, 5.3, 32.13], [-6.84, 5.33, 31.67], [-4.45, 5.29, 31.79], [-11.96, 5.3, 31.9], [-8.32, 3.41, 31.06]], "relaxed_positions_A": [[-6.99, 2.22, 6.55], [-5.0, 0.53, 7.43], [-5.0, 5.28, 7.37], [-6.99, 10.08, 8.55], [-6.99, 4.04, 8.62], [-4.99, 7.88, 9.53], [-4.99, 1.49, 9.8], [-6.99, 6.42, 10.64], [-6.99, 11.21, 10.88], [-4.99, 9.39, 11.7], [-6.99, 3.57, 12.66], [-4.99, 5.38, 13.44], [-4.99, 0.63, 13.65], [-6.99, 7.3, 14.54], [-6.99, 2.0, 14.82], [-4.99, 9.64, 15.54], [-4.99, 4.33, 15.82], [-6.99, 11.0, 16.71], [-6.99, 6.26, 16.92], [-4.99, 8.07, 17.7], [-6.99, 2.25, 18.65], [-4.99, 0.44, 19.43], [-4.99, 5.18, 19.65], [-6.99, 10.15, 20.54], [-6.99, 3.82, 20.82], [-4.99, 7.81, 21.54], [-4.99, 1.49, 21.82], [-6.99, 6.45, 22.71], [-6.99, 11.2, 22.92], [-4.99, 9.39, 23.7], [-6.78, 3.74, 24.77], [-4.82, 5.86, 25.63], [-4.94, 0.59, 25.74], [-6.86, 7.41, 26.47], [-6.71, 2.26, 26.87], [-4.55, 9.46, 27.69], [-4.68, 4.46, 27.91], [-7.2, 11.09, 29.19], [-6.57, 5.9, 29.07], [-4.58, 7.91, 29.93], [-3.0, 2.22, 6.55], [-1.01, 0.53, 7.43], [-1.0, 5.28, 7.37], [-2.99, 10.08, 8.55], [-3.0, 4.04, 8.62], [-1.0, 7.88, 9.53], [-1.0, 1.49, 9.8], [-3.0, 6.42, 10.64], [-3.0, 11.21, 10.88], [-1.0, 9.39, 11.7], [-2.99, 3.57, 12.66], [-1.0, 5.38, 13.44], [-1.0, 0.63, 13.65], [-2.99, 7.3, 14.54], [-2.99, 2.0, 14.82], [-1.0, 9.64, 15.54], [-1.0, 4.33, 15.82], [-2.99, 11.0, 16.71], [-2.99, 6.26, 16.92], [-1.0, 8.07, 17.7], [-2.99, 2.25, 18.65], [-1.0, 0.44, 19.43], [-1.0, 5.18, 19.65], [-2.99, 10.15, 20.54], [-2.99, 3.82, 20.82], [-1.0, 7.81, 21.54], [-1.0, 1.49, 21.82], [-2.99, 6.45, 22.71], [-2.99, 11.2, 22.92], [-1.0, 9.39, 23.7], [-2.89, 3.58, 24.65], [-0.81, 5.27, 25.4], [-0.85, 0.67, 25.7], [-2.95, 7.72, 26.63], [-2.93, 2.02, 26.73], [-0.82, 10.09, 27.45], [-0.92, 4.2, 27.78], [-2.78, 11.06, 28.85], [-2.38, 6.02, 30.73], [-0.78, 8.19, 29.7], [-10.98, 2.22, 6.55], [-8.99, 0.53, 7.43], [-8.99, 5.28, 7.37], [-10.98, 10.08, 8.55], [-10.98, 4.04, 8.62], [-8.99, 7.88, 9.53], [-8.98, 1.49, 9.8], [-10.98, 6.42, 10.64], [-10.98, 11.21, 10.88], [-8.98, 9.39, 11.7], [-10.98, 3.57, 12.66], [-8.98, 5.38, 13.44], [-8.98, 0.63, 13.65], [-10.98, 7.3, 14.54], [-10.98, 2.0, 14.82], [-8.98, 9.64, 15.54], [-8.98, 4.33, 15.82], [-10.98, 11.0, 16.71], [-10.98, 6.26, 16.92], [-8.98, 8.07, 17.7], [-10.98, 2.25, 18.65], [-8.98, 0.44, 19.43], [-8.98, 5.18, 19.65], [-10.98, 10.15, 20.54], [-10.98, 3.82, 20.82], [-8.98, 7.81, 21.54], [-8.98, 1.49, 21.82], [-10.98, 6.45, 22.71], [-10.98, 11.2, 22.92], [-8.98, 9.39, 23.7], [-10.83, 3.6, 24.67], [-8.72, 5.66, 25.55], [-8.76, 0.78, 25.78], [-10.88, 7.25, 26.56], [-10.94, 2.3, 26.95], [-9.0, 10.31, 27.43], [-8.8, 4.36, 27.91], [-10.94, 11.29, 28.89], [-10.95, 6.11, 28.93], [-9.01, 7.92, 29.61], [-2.5, 10.75, 44.01], [-1.14, 8.81, 43.27], [-3.86, 8.81, 43.28], [-6.25, 8.81, 43.24], [-10.73, 8.81, 43.24], [-9.85, 6.87, 42.14], [-7.13, 6.86, 42.14], [-4.73, 6.87, 42.16], [-0.28, 6.87, 42.15], [-2.5, 8.82, 41.02], [-8.49, 8.81, 41.1], [-1.15, 10.74, 39.91], [-3.85, 10.78, 39.92], [-6.27, 10.74, 39.91], [-10.7, 10.78, 39.92], [-9.84, 8.85, 38.79], [-7.13, 8.79, 38.78], [-4.71, 8.84, 38.79], [-0.28, 8.8, 38.78], [-2.5, 10.76, 37.67], [-8.49, 10.76, 37.64], [-1.16, 8.8, 36.5], [-3.86, 8.85, 36.53], [-6.28, 8.79, 36.52], [-10.75, 8.87, 36.57], [-9.83, 6.93, 35.47], [-7.09, 6.82, 35.32], [-4.67, 6.89, 35.4], [-0.27, 6.87, 35.39], [-2.41, 8.81, 34.17], [-8.83, 8.86, 34.33], [-1.08, 10.72, 33.1], [-3.76, 10.75, 33.19], [-6.12, 10.84, 33.16], [-10.7, 10.82, 33.15], [-9.78, 9.0, 31.96], [-7.13, 8.75, 32.59], [-4.72, 8.75, 32.17], [-0.19, 8.83, 31.88], [-8.28, 6.89, 31.54], [-2.5, 2.99, 44.01], [-1.14, 1.05, 43.27], [-3.86, 1.05, 43.28], [-6.25, 1.05, 43.24], [-10.73, 1.05, 43.24], [-9.85, 10.75, 42.14], [-7.13, 10.74, 42.14], [-4.73, 10.75, 42.16], [-0.28, 10.75, 42.15], [-2.5, 1.06, 41.02], [-8.49, 1.05, 41.1], [-1.15, 2.98, 39.91], [-3.85, 3.02, 39.92], [-6.27, 2.98, 39.91], [-10.7, 3.02, 39.92], [-9.84, 1.09, 38.79], [-7.13, 1.03, 38.78], [-4.71, 1.08, 38.79], [-0.28, 1.05, 38.78], [-2.5, 3.0, 37.67], [-8.49, 3.0, 37.64], [-1.18, 1.06, 36.48], [-3.87, 1.06, 36.55], [-6.28, 1.06, 36.51], [-10.75, 1.08, 36.57], [-9.85, 10.8, 35.44], [-7.13, 10.74, 35.37], [-4.7, 10.77, 35.38], [-0.3, 10.76, 35.36], [-2.33, 1.03, 34.12], [-8.48, 1.08, 34.28], [-1.03, 3.0, 33.11], [-3.75, 2.98, 33.28], [-6.16, 3.12, 33.15], [-10.61, 2.98, 33.12], [-9.73, 1.05, 32.05], [-7.04, 1.15, 32.19], [-4.64, 1.09, 32.04], [-0.18, 1.05, 31.94], [-8.14, 10.75, 31.31], [-2.5, 6.87, 44.01], [-1.14, 4.93, 43.27], [-3.86, 4.93, 43.28], [-6.25, 4.93, 43.24], [-10.73, 4.93, 43.24], [-9.85, 2.99, 42.14], [-7.13, 2.99, 42.14], [-4.73, 2.99, 42.16], [-0.28, 2.99, 42.15], [-2.5, 4.94, 41.02], [-8.49, 4.93, 41.1], [-1.15, 6.86, 39.91], [-3.85, 6.9, 39.92], [-6.27, 6.86, 39.91], [-10.7, 6.9, 39.92], [-9.84, 4.97, 38.79], [-7.13, 4.91, 38.78], [-4.71, 4.96, 38.79], [-0.28, 4.93, 38.78], [-2.5, 6.88, 37.67], [-8.49, 6.88, 37.64], [-1.13, 4.91, 36.51], [-3.83, 4.96, 36.56], [-6.24, 4.96, 36.54], [-10.69, 4.95, 36.55], [-9.83, 2.99, 35.44], [-7.12, 3.04, 35.4], [-4.71, 3.01, 35.44], [-0.26, 2.99, 35.36], [-2.31, 4.9, 34.24], [-8.52, 4.94, 34.41], [-1.03, 6.88, 33.13], [-3.72, 6.79, 33.22], [-6.1, 6.65, 33.12], [-10.63, 6.97, 33.13], [-9.6, 4.98, 32.24], [-6.86, 4.89, 31.58], [-4.53, 4.79, 31.91], [-12.03, 4.92, 31.98], [-8.45, 3.02, 31.21]], "largest_force_eV_per_A": 0.019}, "notes_on_the_results": {"warnings": ["The joined cell has rearranged, moving an atom of Sb in Sb₂Se₃ by 1.9 Å, and another search could end elsewhere."]}, "run_times": ["structure search with the learned potential PET-MAD and D3 (240 atoms): 922 s on 16 vCPUs (AMD EPYC).", "r²SCAN+rVV10 potentials and edges of a bulk crystal in our DFT code (20 atoms): 27 s on 16 vCPUs (AMD EPYC).", "HSE06 band edges of a bulk crystal in our DFT code (20 atoms): 43 s on 16 vCPUs (AMD EPYC).", "r²SCAN+rVV10 relaxation of a slab in our DFT code, 4 runs (120 to 240 atoms): 222 to 4,008 s each on 16 vCPUs (Intel Xeon).", "r²SCAN+rVV10 single point of a slab in our DFT code (240 atoms): 463 s on 60 vCPUs (Intel Xeon).", "r²SCAN+rVV10 single point of a slab in our DFT code, 2 runs (120 atoms): 274 to 942 s each on 16 vCPUs (AMD EPYC, Intel Xeon)."]}